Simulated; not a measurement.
{"series": "A film of polar (Pca2₁) Hf₀.₅Zr₀.₅O₂ (111), 6 cation planes thick, at the polar bulk's lattice, between two like electrodes, polarised upwards, with one O vacancy just above cation plane 5 (by its place in the cubic fluorite), on a site that is fourfold in the bulk", "what_changes": "both electrodes", "about": "These values are gathered from the members' own records, and the series may have further members that aren't given here. A pair of members is compared in the methods that have both. The methods disagree on it if two put it in opposite orders, each by more than any stated margin, and it's otherwise too close to tell if one is within that margin. Signs are counted likewise. A percentage is null where the mean size is within the margin. Agreement between methods doesn't show that they're right.", "quantities": [{"quantity": "the energy to make the defect, in eV, against half of O₂", "methods_and_checks": ["Each is a shorted, periodic stack at 0 K, relaxed in r²SCAN+rVV10 in VASP from one domain, with interfaces that the learned potential PET-MAD proposed. The other methods are single points on that structure. The electrodes are strained onto the film, by amounts and in cells that can differ between members. An alloy is one ordered arrangement. A stack with an electrode of pure Fe, Co or Ni has collinear spin, and any other has no spin, even if it's magnetic. A defect can trade electrons with the electrodes, and a charged one is then a sheet of charge, which can cost more than a dilute one would. These energies have no measured values to be checked against. Faces of nearly the same energy can have very different barriers, and the search can miss a lower one. Between HfO₂, Hf₀.₅Zr₀.₅O₂ and ZrO₂ on one electrode, beyond the usual shift between those films, 30% of the barriers differed by over 0.25 eV (14% of their mean), and the worst by 2.5 eV, which can reverse the change on switching. So such a difference may come from the face that was found, and not from the film or electrode."], "members": [{"member": "Ir(111)", "note": "There is one in 45 Å², and the emptied site is 12.7 Å above the bottom cation plane. Its cell has 45 Å², with an electrode strained by up to 2%.", "r²SCAN+rVV10": 5.76, "PBEsol": 5.32, "LDA": 5.86, "RPBE": 4.66}, {"member": "Pt(111)", "note": "There is one in 45 Å², and the emptied site is 12.4 Å above the bottom cation plane. Its cell has 45 Å², with an electrode strained by up to 3%. It has doubts on a distorted electrode.", "r²SCAN+rVV10": 5.62, "PBEsol": 5.12, "LDA": 5.61, "RPBE": 4.53}, {"member": "Rh(111)", "note": "There is one in 45 Å², and the emptied site is 12.7 Å above the bottom cation plane. Its cell has 45 Å², with an electrode strained by up to 3%. It has doubts on a distorted electrode.", "r²SCAN+rVV10": 5.83, "PBEsol": 5.36, "LDA": 5.85, "RPBE": 4.82}, {"member": "Ru(0001)", "note": "There is one in 45 Å², and the emptied site is 12.7 Å above the bottom cation plane. Its cell has 45 Å², with an electrode strained by up to 3%. It has doubts on a distorted electrode.", "r²SCAN+rVV10": 6.13, "PBEsol": 5.63, "LDA": 6.12, "RPBE": 5.09}], "agreement": {"margin": 0.05, "all methods": {"on_each_member's_sign": {"agree": 4, "disagree": 0}, "on_each_pair's_order": {"agree": 5, "disagree": 0, "too_close_to_tell": 1}}, "PBEsol against r²SCAN+rVV10": {"on_each_member's_sign": {"agree": 4, "disagree": 0}, "on_each_pair's_order": {"agree": 5, "disagree": 0, "too_close_to_tell": 1}, "mean_difference": -0.477, "mean_absolute_difference_as_percent_of_the_mean_size": 8.2, "mean_absolute_difference_in_changes_between_members_as_percent_of_their_mean_size": 13.1}, "LDA against r²SCAN+rVV10": {"on_each_member's_sign": {"agree": 4, "disagree": 0}, "on_each_pair's_order": {"agree": 5, "disagree": 0, "too_close_to_tell": 1}, "mean_difference": 0.025, "mean_absolute_difference_as_percent_of_the_mean_size": 0.6, "mean_absolute_difference_in_changes_between_members_as_percent_of_their_mean_size": 22.5}, "RPBE against r²SCAN+rVV10": {"on_each_member's_sign": {"agree": 4, "disagree": 0}, "on_each_pair's_order": {"agree": 6, "disagree": 0}, "mean_difference": -1.06, "mean_absolute_difference_as_percent_of_the_mean_size": 18.2, "mean_absolute_difference_in_changes_between_members_as_percent_of_their_mean_size": 20.0}}}]}